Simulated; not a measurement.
{"property": "ideal compressive strength", "host": "C", "host_structure": "diamond-cubic", "load": "compression along [1 0 0]", "series": ["Ideal strengths of diamond-cubic C", "The ideal strength of diamond-cubic crystals in compression along [1 0 0]"], "definition": "The crystal is shortened along [1 0 0], which is z, with its atoms and the other five stresses relaxed. The stress and strain along z count as positive in compression. The x axis is along [0 1 0]. The ideal strength is the first peak of the true stress against the engineering strain, along a path that keeps the cell's periodicity and the symmetry that the load leaves. It is an upper bound for a crystal with no defects, and real ones usually fail far below it.", "method": "r²SCAN, PBEsol and RPBE each relaxed the crystal and followed its own path, in VASP 6.6.1 (a patched build), in a cell of 2 atoms with 21,952 k-points and Gaussian smearing of 0.1 eV. All values are from plane waves to 600 eV and the PAW dataset C_GW_new. Stresses were corrected for the basis's Pulay stress. An optimiser of ours relaxed whatever the load's symmetry leaves free, until what was left should change the stress by about 1% or 0.02 GPa, though a point, even the peak, can be some 6% high where the crystal is about to give way. A fall of under 2% or 0.03 GPa isn't counted as a peak. The peak is the highest calculated point, so its strain can be off by half a step, and its stress can be about 2% low. The runs had no spin, and at the highest stress a start from parallel moments found no lower state. r²SCAN's path was tested near its highest stress, and further back if it was unstable there. The test took the phonons by finite displacements (Phonopy), at the 16 wavevectors of a supercell of 32 atoms with 256 k-points, and long waves in every direction from the elastic constants under that stress. It misses instabilities at other wavevectors, and any that has healed by that strain. Wavevectors are in the conventional cell's reciprocal vectors. Gaps are those on the k-mesh. There is no spin–orbit coupling, zero-point motion or temperature.", "known_errors": "Values of this sort haven't been checked against measurements. In a sample of cases, a finer k-mesh with less smearing moved most peaks by under 1%, but several metals' by up to 7%. Where a curve pauses, the mesh can also decide whether that pause counts as the first peak, and so change the value severalfold. Single points in a second code, our DFT code, on the same structures gave most peak stresses within 2%, and all over 1 GPa within 6%.", "peak_stress_GPa": {"r2SCAN": null, "PBEsol": 208.3, "RPBE": null}, "agreement": "Fewer than two methods gave a value.", "strain_at_the_peak_percent": {"r2SCAN": null, "PBEsol": 28.0, "RPBE": null}, "how_the_path_ends": {"r2SCAN": "The stress hadn't clearly fallen at a strain of 30.0%, where the path was ended. Its highest was 232.2 GPa.", "PBEsol": "The stress passes through a smooth peak.", "RPBE": "The stress hadn't clearly fallen at a strain of 30.0%, where the path was ended. Its highest was 207.2 GPa."}, "earlier_instability": "In r²SCAN no tested phonon or long wave is clearly unstable at a strain of 24.0%, where the stress is 98% of its highest.", "unstrained_crystal": {"space_group": "Fd-3m (227)", "conventional_cell_to_which_the_indices_refer": {"r2SCAN": {"a_ang": 3.558}, "PBEsol": {"a_ang": 3.554}, "RPBE": {"a_ang": 3.588}}, "modulus_under_this_load_from_the_elastic_constants_r2SCAN_GPa": 1093, "the_same_from_a_parabola_through_the_path's_first_three_points_r2SCAN_GPa": 1091, "structure_r2SCAN": {"cell_ang": [[1.779, 1.779, 0.0], [0.0, 1.779, 1.779], [1.779, 0.0, 1.779]], "atoms_ang": ["C 0.000 0.000 0.000", "C 0.890 0.890 0.890"]}}, "path_r2SCAN": {"columns": ["strain_percent", "stress_GPa", "energy_meV_per_atom", "volume_change_percent", "strain_along_x_percent", "strain_along_y_percent", "the_C–C_bond_that_stretches_most_ang", "gap_eV"], "rows": ["0.0 | 0.04 | 0.0 | 0.0 | 0.0 | 0.0 | 1.541 | 4.36", "0.8 | 8.82 | 1.3 | -0.6 | 0.1 | 0.1 | 1.538 | 4.13", "2.0 | 22.2 | 7.9 | -1.6 | 0.2 | 0.2 | 1.533 | 3.79", "4.0 | 44.8 | 31.7 | -3.0 | 0.5 | 0.5 | 1.526 | 3.19", "6.0 | 67.8 | 72.0 | -4.5 | 0.8 | 0.8 | 1.519 | 2.58", "8.0 | 90.9 | 129.0 | -5.8 | 1.2 | 1.2 | 1.514 | 1.93", "10.0 | 114.0 | 203.3 | -7.0 | 1.6 | 1.6 | 1.509 | 1.26", "12.0 | 136.8 | 295.0 | -8.2 | 2.1 | 2.1 | 1.505 | 0.57", "14.0 | 159.2 | 404.4 | -9.3 | 2.7 | 2.7 | 1.502 | 0.0", "16.0 | 179.4 | 530.9 | -10.3 | 3.3 | 3.3 | 1.5 | 0.0", "18.0 | 195.7 | 673.0 | -11.0 | 4.2 | 4.2 | 1.5 | 0.0", "20.0 | 209.3 | 829.1 | -11.6 | 5.1 | 5.1 | 1.502 | 0.0", "22.0 | 220.3 | 997.6 | -12.1 | 6.1 | 6.1 | 1.505 | 0.0", "24.0 | 227.6 | 1176.9 | -12.5 | 7.3 | 7.3 | 1.51 | 0.0", "26.0 | 231.3 | 1365.0 | -12.7 | 8.6 | 8.6 | 1.516 | 0.0", "28.0 | 232.2 | 1560.0 | -12.9 | 10.0 | 10.0 | 1.525 | 0.0", "30.0 | 228.2 | 1758.8 | -12.9 | 11.5 | 11.5 | 1.535 | 0.0"]}, "tests_of_stability_r2SCAN": {"columns": ["strain_percent", "lowest_phonon", "stiffness_of_the_softest_long_wave_GPa"], "rows": ["24.0 | 17.15 THz at q = (0.5, 0, -0.5) | 116.9"]}, "path_PBEsol_strain_percent_and_stress_GPa": "0.0 0.0; 0.8 8.35; 2.0 21.0; 4.0 42.4; 6.0 63.9; 8.0 85.4; 10.0 106.8; 12.0 127.8; 14.0 148.0; 16.0 165.4; 18.0 179.0; 20.0 190.2; 22.0 199.1; 24.0 205.1; 26.0 208.3; 28.0 208.3; 30.0 203.7", "path_RPBE_strain_percent_and_stress_GPa": "0.0 -0.01; 0.8 8.08; 2.0 20.4; 4.0 41.2; 6.0 62.3; 8.0 83.5; 10.0 104.5; 12.0 125.3; 14.0 145.5; 16.0 163.4; 18.0 177.6; 20.0 189.1; 22.0 198.3; 24.0 204.1; 26.0 206.9; 28.0 207.2; 30.0 203.2", "at_the_highest_stress_r2SCAN": {"space_group": "I4_1/amd (141)", "stresses_xx_yy_zz_yz_xz_xy_GPa_tension_positive": [0.06, 0.06, -232.2, 0.0, 0.0, 0.0], "bonds_in_the_cell_with_their_lengths_unstrained_and_here_ang": ["4 C–C: 1.54 to 1.53"], "structure": {"cell_ang": [[1.957, 1.957, 0.0], [0.0, 1.957, 1.281], [1.957, 0.0, 1.281]], "atoms_ang": ["C 0.000 0.000 0.000", "C 0.979 0.979 0.641"]}}, "run_times": ["r²SCAN relaxation of the crystal, in VASP (2 atoms): 60 s on 16 vCPUs (AMD EPYC).", "r²SCAN relaxations along the path, in VASP (2 atoms): 342 s on 16 vCPUs (AMD EPYC).", "r²SCAN single point at the peak, and a trial of moments, in VASP (2 atoms): 86 s on 16 vCPUs (AMD EPYC).", "HSE06 single point at the peak, in VASP (2 atoms): 115 s on 32 vCPUs (AMD EPYC).", "r²SCAN single point at the peak, in VASP (2 atoms): 8 s on 16 vCPUs (AMD EPYC).", "r²SCAN phonons and stiffness of the unstrained crystal, in VASP (32 atoms): 606 s on 32 vCPUs (AMD EPYC).", "r²SCAN phonons and stiffness of the strained crystal, in VASP (32 atoms): 565 s on 32 vCPUs (AMD EPYC).", "PBEsol relaxation of the crystal, in VASP (2 atoms): 18 s on 16 vCPUs (AMD EPYC).", "PBEsol relaxations along the path, in VASP (2 atoms): 185 s on 16 vCPUs (AMD EPYC).", "RPBE relaxation of the crystal, in VASP (2 atoms): 20 s on 16 vCPUs (AMD EPYC).", "RPBE relaxations along the path, in VASP (2 atoms): 212 s on 16 vCPUs (AMD EPYC)."]}